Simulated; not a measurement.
{"material": "amorphous Si₇₂Al₂₈ oxynitride with 13% N", "family": "silicate, aluminate and oxynitride glasses", "design": {"Al": 28, "Mg": 0, "Sr": 0, "La": 0, "Y": 0, "Sc": 0, "Ta": 0, "Ti": 0, "nitrogen": 13}, "nominal_atomic_percent": {"Si": 26.21, "Al": 10.2, "O": 55.32, "N": 8.27}, "method": "One small cell of this glass, which a learned potential quenched from the melt. r²SCAN in the DFT code relaxed the atoms without spin, in a cell whose volume the potential had set, and HSE06 was run on the result. A gap lies between a cell's highest filled and lowest empty levels at Γ, so tail and defect states count. The formation energy is from the elements' crystals and O₂ and N₂ molecules, with no correction. The quench is many orders of magnitude faster than any real melt's, and the glass has no hydrogen or pores, so a deposited film may be denser or lighter. This composition may crystallise, unmix or lose nitrogen when it is really melted.", "check_against_measurements": "None of these values has been checked against measurements.", "atoms_in_the_cell": {"Al": 9, "N": 7, "O": 45, "Si": 21}, "shows_crystalline_order": false, "formation_energy_ev_per_atom": -2.654, "r2scan_gap_ev": 4.449, "hse06_gap_ev": 5.443, "relaxation": {"converged": true, "steps": 8, "energy_change_ev": -0.088, "largest_force_left_ev_per_angstrom": 0.037}, "structure_from_the_learned_potential": {"cubic_cell_side_angstrom": 10.329, "positions_angstrom": {"Al": [[3.017, 5.448, 4.875], [1.537, 2.657, 4.384], [2.396, 6.389, 9.418], [7.408, 3.6, 8.334], [1.449, 4.039, 7.232], [4.699, 1.948, 8.598], [7.068, 0.681, 7.199], [3.16, 7.883, 3.984], [2.338, 3.849, 10.238]], "N": [[2.526, 3.773, 5.602], [7.214, 6.196, 1.806], [10.026, 2.271, 4.823], [3.357, 6.158, 3.306], [8.886, 0.516, 6.968], [1.187, 2.376, 8.031], [5.362, 0.93, 10.105]], "O": [[3.634, 2.682, 0.038], [1.157, 0.414, 6.246], [6.733, 8.976, 0.822], [5.86, 0.269, 3.845], [2.75, 5.446, 0.673], [9.609, 1.057, 9.61], [5.266, 2.259, 2.301], [6.257, 6.583, 9.926], [3.919, 6.538, 8.648], [1.338, 7.531, 7.726], [1.635, 10.037, 8.717], [9.615, 9.876, 4.516], [4.983, 2.554, 5.028], [9.786, 7.7, 5.898], [0.481, 5.328, 6.542], [3.466, 0.494, 1.659], [5.853, 10.165, 6.4], [6.051, 6.945, 7.148], [7.042, 4.593, 6.96], [6.483, 2.124, 7.951], [1.364, 3.33, 2.736], [4.636, 8.433, 4.719], [1.86, 4.801, 8.813], [1.567, 7.735, 10.14], [4.668, 7.376, 1.42], [7.42, 10.085, 8.833], [3.536, 1.013, 7.633], [9.231, 2.479, 2.183], [2.221, 9.062, 3.173], [4.298, 3.424, 7.666], [0.724, 2.988, 0.263], [8.912, 7.303, 3.515], [0.938, 0.8, 1.893], [4.687, 5.098, 5.735], [2.117, 6.971, 5.342], [6.873, 5.994, 4.66], [9.694, 8.837, 8.917], [5.038, 4.805, 1.378], [6.901, 4.029, 9.968], [7.33, 8.67, 4.958], [8.769, 4.592, 3.581], [5.297, 8.751, 8.982], [7.338, 2.437, 4.029], [9.12, 3.471, 8.632], [2.479, 1.249, 4.003]], "Si": [[4.453, 1.588, 1.029], [6.433, 5.113, 0.658], [0.777, 6.878, 6.333], [2.272, 0.271, 2.747], [9.052, 10.271, 8.566], [6.259, 7.479, 1.121], [4.183, 3.481, 6.082], [9.975, 0.727, 5.636], [6.135, 9.828, 9.857], [5.865, 9.416, 4.989], [0.466, 2.347, 1.819], [0.98, 8.597, 8.94], [10.249, 2.478, 9.134], [7.943, 5.984, 3.406], [8.854, 2.948, 3.73], [3.894, 5.928, 1.786], [6.245, 5.676, 6.121], [1.946, 0.888, 7.618], [5.83, 1.881, 3.789], [5.336, 7.206, 8.578], [8.907, 8.42, 4.711]]}}, "structure_relaxed_by_dft": {"cubic_cell_side_angstrom": 10.329, "positions_angstrom": {"Al": [[3.016, 5.447, 4.889], [1.556, 2.647, 4.365], [2.367, 6.408, 9.409], [7.429, 3.601, 8.323], [1.435, 4.03, 7.23], [4.723, 1.923, 8.545], [7.106, 0.679, 7.182], [3.147, 7.892, 4.008], [2.328, 3.863, 10.271]], "N": [[2.527, 3.77, 5.607], [7.191, 6.207, 1.817], [10.039, 2.268, 4.793], [3.355, 6.159, 3.316], [8.92, 0.511, 6.968], [1.175, 2.364, 8.01], [5.349, 0.944, 10.077]], "O": [[3.594, 2.68, 0.098], [1.189, 0.438, 6.191], [6.714, 9.004, 0.842], [5.819, 0.249, 3.86], [2.73, 5.479, 0.677], [9.619, 1.047, 9.608], [5.245, 2.243, 2.302], [6.248, 6.591, 9.934], [3.908, 6.554, 8.655], [1.325, 7.472, 7.782], [1.596, 10.04, 8.668], [9.613, 9.879, 4.513], [4.996, 2.557, 5.03], [9.807, 7.722, 5.915], [0.464, 5.315, 6.542], [3.494, 0.428, 1.641], [5.853, 10.178, 6.421], [6.041, 6.94, 7.151], [7.064, 4.596, 6.942], [6.508, 2.123, 7.923], [1.352, 3.344, 2.725], [4.641, 8.407, 4.749], [1.871, 4.792, 8.815], [1.597, 7.781, 10.17], [4.661, 7.398, 1.431], [7.435, 10.097, 8.836], [3.536, 1.009, 7.595], [9.221, 2.476, 2.171], [2.211, 9.068, 3.199], [4.33, 3.43, 7.671], [0.708, 2.989, 0.258], [8.906, 7.29, 3.55], [0.964, 0.818, 1.911], [4.686, 5.098, 5.739], [2.127, 6.963, 5.385], [6.858, 6.011, 4.662], [9.692, 8.815, 8.937], [5.021, 4.821, 1.347], [6.905, 4.037, 9.958], [7.335, 8.687, 4.981], [8.722, 4.576, 3.569], [5.308, 8.756, 8.989], [7.337, 2.384, 4.017], [9.139, 3.477, 8.624], [2.538, 1.273, 3.971]], "Si": [[4.436, 1.572, 1.026], [6.43, 5.13, 0.629], [0.773, 6.867, 6.359], [2.298, 0.268, 2.74], [9.073, 10.256, 8.569], [6.25, 7.495, 1.114], [4.191, 3.478, 6.085], [9.994, 0.732, 5.617], [6.144, 9.844, 9.859], [5.858, 9.413, 5.013], [0.463, 2.349, 1.817], [0.976, 8.593, 8.956], [10.25, 2.466, 9.125], [7.93, 5.985, 3.415], [8.838, 2.927, 3.714], [3.887, 5.945, 1.787], [6.245, 5.674, 6.12], [1.948, 0.887, 7.585], [5.812, 1.858, 3.784], [5.323, 7.21, 8.572], [8.911, 8.429, 4.73]]}}, "run_times": ["a learned potential's quench at 7 K/ps in LAMMPS, 4 melts to a run, 4 runs (401 atoms): 3,378 to 3,514 s each on 4 vCPUs (AMD EPYC).", "a learned potential's quench of 6 small cells in LAMMPS (77 atoms): 244 s on 4 vCPUs (Intel Xeon).", "r²SCAN relaxation, 6 runs (77 to 82 atoms): 20 to 59 s each on 16 vCPUs (AMD EPYC, Intel Xeon).", "r²SCAN single point, 6 runs (77 to 82 atoms): 5 to 13 s each on 16 vCPUs (AMD EPYC, Intel Xeon).", "HSE06 single point, 6 runs (77 to 82 atoms): 13 to 63 s each on 16 vCPUs (AMD EPYC, Intel Xeon)."]}